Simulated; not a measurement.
{"material": "P4/mcc TaTe₄(100) on Fm-3m RbCl(100)", "family": "metals on semiconductors and insulators", "design": {"substrate": "RbCl", "film": "TaTe4", "fit": 1}, "method": "One abrupt interface between two stoichiometric slabs in vacuum, at 0 K, with the film strained to the substrate. Indices are on the axes of each space group's standard setting. Each crystal was relaxed beforehand in r²SCAN+rVV10 in VASP. The learned potential PET-MAD ranked its faces and endings, and with D3 chose the arrangement, and but for magnetic metals and some other magnets set the film's thinning and inner displacements and each slab's far face, which DFT holds as they are. r²SCAN+rVV10 in our DFT code (PAW, 480 eV, dipole correction) relaxed up to 6 Å on each side of the interface, and the same atoms of each slab alone, for up to three pairs of endings. The values are those of the pair with the highest work of separation less the cost of its two cuts, which is the potential's less what the bare slabs gain in DFT. Band edges are those of the unstrained bulk crystals in HSE06, plus any spin–orbit shift from r²SCAN in VASP, lined up by the atoms' potentials in each slab's middle, and followed to the interface along any field there.", "check_against_measurements": {"summary": "The barriers were compared with published measurements on 249 pairs, whatever face was measured and with a pair's two barriers related by its measured gap, and were 0.45 eV off for electrons and 0.53 for holes (root mean square), with the largest misses on wide gaps. Their differences between two substrates under one metal beat predicting none, though for electrons only narrowly without the gaps of over 5 eV, but those between two metals on one substrate didn't: they were 0.44 eV off against 0.38, though 70% of those measured at 0.2 eV or more had the right sign. The works were compared with those of 62 pairs, mostly from liquid drops on ceramics or glass and then raised by 28% (the median by which the solid metals' calculated surface energies exceed their liquids' measured surface tensions), and were 0.76 J/m² too high on average, most of all on nitrides, SiC and diamond, and their differences were worse than predicting none (1.04 against 0.54 J/m²). The dipole is unchecked. Where two metals' barriers were calculated to differ by 0.65 eV or more, the measured difference was typically a third of that, so a ranking of metals is the calculation's, and may not hold in real contacts. The 25 electron barriers that were calculated at 0.6 eV or less, with 1.5 eV or more for holes, were 0.5 eV too low on average. About a fifth of the library was added after this comparison: most of its magnets, ordered alloys and semimetals, every crystal of over 24 atoms, and those with Pr, Nd or a noble gas. Eleven electron barriers with those metals, seven of them Cr's, were then 0.77 eV off, or 0.43 without Cr on BN, which was 2.2 eV too low. Three more were stopped unfinished.", "properties": {"electron barrier": {"bar": "missed, with an error in a change of substrate of 0.63 eV, against a bar of 0.40 and 1.31 for predicting no change", "least_change_taken_as_resolved": "0.65 eV"}, "hole barrier": {"bar": "missed, with an error in a change of substrate of 0.80 eV, against a bar of 0.40 and 1.71 for predicting no change", "least_change_taken_as_resolved": "0.8 eV"}}, "failed": {"a barrier's change between two metals on one substrate": "an error of 0.44 eV, against a bar of 0.40 and 0.38 for predicting no change", "work of separation": "an error in a change of 1.04 J/m², against a bar of 0.45 and 0.54 for predicting no change"}}, "known_limit": "Against measurements of liquid metals on crystals with a gap, this method's works of separation did worse than predicting no change. They are those of ideal, clean faces, and can be many times the measured ones, above all on diamond, SiC and nitrides. Our DFT code often warns that a k-mesh, which is shifted off Γ, lacks the crystal's symmetry. For 107 bulk crystals with that warning, the HSE06 gaps were within 0.1 eV of VASP's. Its effect on the slabs is untested.", "warnings": ["Nothing tests how far the two crystals would react in time, or whether this interface could be grown. Other faces, endings or oxygen contents can give very different values."], "substrate": {"formula": "RbCl", "space_group": "Fm-3m", "lattice_lengths_A": [6.553, 6.553, 6.553], "face": "(100)", "cells_in_the_ending": 1, "outer_planes_before_relaxing": "RbCl, RbCl at 3.3 Å", "on_the_relaxed_bare_face": "each element's outermost atom lies at a depth of 0.0 Å for Rb and 0.0 Å for Cl", "hse06_gap_eV": 6.29, "r2scan_rvv10_gap_without_spin_orbit_coupling_eV": 5.52, "spin_orbit_coupling_included": true, "bare_ionisation_energy_eV": 6.93, "bare_electron_affinity_eV": 0.64}, "film": {"formula": "TaTe4", "space_group": "P4/mcc", "lattice_lengths_A": [6.552, 6.552, 6.866], "face": "(100)", "cells_in_the_ending": 1, "outer_planes_before_relaxing": "Te₂, Te₂ at 1.2 Å, Ta₂ at 2.1 Å", "on_the_relaxed_bare_face": "each element's outermost atom lies at a depth of 0.0 Å for Te and 2.3 Å for Ta", "note": "The lattice lengths are the unstrained crystal's, and the bare levels the strained film's.", "bare_work_function_eV": 4.86}, "fit": "1 cell of TaTe₄(100) on 2 of RbCl(100), with [001] along [001], in 42.9 Å² and 44 atoms; the film is strained by +0.0% and −4.5% in the plane and +0.4% along its normal", "values": {"electron_barrier_eV": 3.94, "hole_barrier_eV": 2.36, "work_of_separation_J_per_m2": 0.2, "shortest_distance_across_A": 3.61, "interface_dipole_eV": 0.29}, "standard_errors": {}, "definitions": {"electron_barrier_eV": "The substrate's conduction edge less the Fermi level.", "hole_barrier_eV": "The Fermi level less the substrate's valence edge.", "work_of_separation_J_per_m2": "The energy to part the interface into two relaxed slabs, with the film still strained.", "shortest_distance_across_A": "The shortest distance between an atom of the substrate and one of the film.", "interface_dipole_eV": "How far joining raises the film's levels against the substrate's, from where a common vacuum level puts them."}, "search": ["the learned potential PET-MAD, with D3's dispersion, relaxed 32 placings, and has a work of separation of 0.22 J/m² for this one", "RbCl ends, before relaxing and in one cell of its face, in RbCl, RbCl at 3.3 Å", "TaTe₄ ends, before relaxing and in one cell of its face, in Te₂, Te₂ at 1.2 Å, Ta₂ at 2.1 Å"], "other_endings": [], "bonding": "shortest distance across 3.61 Å (Te–Cl, the film's atom first); contacts within 1.17 times their covalent radii and 0.7 Å of both atoms' shortest: Te–Rb 7.0 per nm² at 3.78–3.99 Å", "structure": {"cell_A": [[4.634, 4.634, 0.0], [-4.634, 4.634, 0.0], [0.0, 0.0, 44.8]], "symbols": "Rb Cl Rb Cl Rb Cl Rb Cl Rb Cl Rb Cl Rb Cl Rb Cl Rb Cl Rb Cl Rb Cl Rb Cl Te Te Te Te Ta Ta Te Te Te Te Te Te Te Te Ta Ta Te Te Te Te", "substrate_atoms": 24, "positions_from_the_learned_potential_A": [[2.31, 2.32, 7.21], [4.63, 4.64, 7.21], [-4.63, 4.64, 10.47], [2.32, 2.32, 10.46], [2.32, 2.32, 13.76], [0.0, 0.0, 13.76], [0.0, 0.0, 17.03], [2.32, 2.32, 17.03], [-2.33, 6.92, 20.36], [-0.01, 9.23, 20.32], [-0.05, 9.18, 23.7], [2.27, 2.28, 23.59], [-2.32, 2.32, 7.21], [-0.0, 4.64, 7.21], [0.01, 4.64, 10.47], [-2.31, 2.32, 10.46], [2.32, 6.95, 13.76], [0.0, 4.63, 13.76], [0.0, 4.63, 17.03], [2.32, 6.95, 17.03], [2.31, 6.91, 20.3], [-0.02, 4.6, 20.29], [-0.06, 4.55, 23.59], [2.31, 6.87, 23.49], [-0.09, 7.19, 37.59], [-1.53, 3.98, 37.59], [1.85, 5.24, 36.45], [1.16, 1.3, 36.45], [-0.81, 5.59, 35.35], [-3.13, 3.27, 35.35], [3.44, 3.66, 34.45], [-0.42, 2.88, 34.45], [1.08, 6.02, 33.21], [-2.69, 5.15, 33.21], [-0.34, 7.46, 31.14], [-1.25, 3.73, 31.15], [1.92, 5.2, 29.89], [1.11, 1.36, 29.89], [-0.8, 5.6, 29.0], [-3.11, 3.28, 29.0], [3.48, 3.63, 27.88], [-0.45, 2.94, 27.88], [0.81, 6.31, 26.78], [-2.4, 4.9, 26.77]], "relaxed_positions_A": [[2.31, 2.32, 7.21], [4.63, 4.64, 7.21], [-4.63, 4.64, 10.47], [2.32, 2.32, 10.46], [2.32, 2.32, 13.76], [0.0, 0.0, 13.76], [0.0, 0.0, 17.03], [2.32, 2.32, 17.03], [-2.33, 6.91, 20.32], [-0.01, 9.22, 20.33], [-0.04, 9.17, 23.61], [2.28, 2.25, 23.59], [-2.32, 2.32, 7.21], [-0.0, 4.64, 7.21], [0.01, 4.64, 10.47], [-2.31, 2.32, 10.46], [2.32, 6.95, 13.76], [0.0, 4.63, 13.76], [0.0, 4.63, 17.03], [2.32, 6.95, 17.03], [2.31, 6.9, 20.28], [-0.02, 4.59, 20.29], [-0.04, 4.53, 23.51], [2.32, 6.86, 23.5], [-0.09, 7.21, 37.73], [-1.52, 4.01, 37.73], [1.85, 5.27, 36.59], [1.16, 1.33, 36.59], [-0.8, 5.62, 35.49], [-3.12, 3.3, 35.49], [3.44, 3.69, 34.59], [-0.42, 2.91, 34.59], [1.08, 6.05, 33.35], [-2.69, 5.18, 33.35], [-0.31, 7.45, 31.17], [-1.28, 3.78, 31.17], [1.89, 5.23, 29.92], [1.13, 1.36, 29.92], [-0.81, 5.62, 28.99], [-3.11, 3.29, 28.99], [3.48, 3.65, 27.92], [-0.45, 2.95, 27.92], [0.79, 6.35, 26.73], [-2.38, 4.89, 26.72]], "largest_force_eV_per_A": 0.038}, "run_times": ["structure search with the learned potential PET-MAD and D3 (44 atoms): 113 s on 16 vCPUs (AMD EPYC).", "r²SCAN+rVV10 potentials and edges of a bulk crystal in our DFT code (2 atoms): 4 s on 16 vCPUs (AMD EPYC).", "HSE06 band edges of a bulk crystal in our DFT code (2 atoms): 5 s on 16 vCPUs (AMD EPYC).", "r²SCAN+rVV10 relaxation of a slab in our DFT code, 3 runs (20 to 44 atoms): 29 to 176 s each on 16 vCPUs (Intel Xeon).", "r²SCAN+rVV10 single point of a slab in our DFT code, 3 runs (20 to 44 atoms): 41 to 101 s each on 16 vCPUs (Intel Xeon)."]}